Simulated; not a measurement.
{"formula": "Pt3AuAs8", "space_group": "R-3", "property": "Bader charges", "method": {"name": "r²SCAN, with Bader's analysis of the density", "program": "our DFT code", "known_error": "In our tests on over 100 crystals, our DFT code's and VASP's mean charges of an element differed by 0.01 e in the median, and by about 0.3 e at most, in perchlorates, where our DFT code's match a calculation with all the electrons."}, "notes": ["A Bader charge is not an oxidation state: in a salt it's usually smaller, and in an alloy it also counts how the atoms share the space.", "Our own script averages the atoms' charges, and gives any maximum of the density on a bond between two like atoms of a non-metal or metalloid to those atoms.", "Electrons between the atoms, as in an electride, count as an atom's unless the density has a maximum there.", "The values leave out spin–orbit coupling."], "structure": {"cell": {"a": 8.565, "c": 10.566}, "sites": [["Pt", "9d", 0.5, 0, 0.5], ["Au", "3b", 0, 0, 0.5], ["As", "6c", 0, 0, 0.1154], ["As", "18f", 0.0112, 0.2611, 0.3694]], "relaxed_in": "r²SCAN", "starting_structure": "a guess, made by putting other elements into a structure that a learned potential had relaxed, and scaling its cell"}, "values": {"mean_charges_e": {"Pt": -0.34, "Au": -0.25, "As": 0.16}, "mean_basin_volumes_Å3": {"Pt": 19.6, "Au": 20.1, "As": 18.1}}, "ground_state": {"method": "r²SCAN", "program": "our DFT code", "energy_above_hull_meV_per_atom": 32, "magnetic_order": "none"}, "run_times": {"this_property": ["Our DFT code, r²SCAN single point with Bader charges (12 atoms, 432 k-points): 28 s on 16 vCPUs (Intel Xeon)."]}}